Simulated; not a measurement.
{"property": "how strain changes a point defect's energies", "host": "hexagonal La2O3", "formula": "La2O3", "defect": "Hf on a site of La paired with Si on a site of La", "symbol": "Hf_La–Si_La", "method": "Plane-wave PAW DFT, in a supercell of 120 sites with one k-point away from Γ, Gaussian smearing of 0.01 eV and no symmetry, at 0 K and without vibrations, dispersion or spin–orbit coupling. Each charge starts from its own lowest site, structure and spin, which a search of many sites, rebonded shapes and random moves had found in r²SCAN and HSE06, without strain and with an older build. HSE06 relaxed the atoms to 0.005 eV/Å without strain, and to 0.01 at each strain of the series. DD-r²SCAN and r²SCAN each moved the atoms again, without strain. Each method has its own lattice and elastic constants, and its cutoff's middle is 510 eV in HSE06, 570 eV in DD-r²SCAN and 570 eV in r²SCAN. DD-r²SCAN is a dielectric-dependent global hybrid on r²SCAN, whose 22.5% of exact exchange is the inverse of r²SCAN's optical permittivity. Each relaxed cell was searched for lower electronic states. A strained one starts from the unstrained structure and magnetic order, so another form may come lower under strain. Dipoles come from the stress less the perfect supercell's, averaged over the defect's own symmetry. Charged formation energies have Kumagai and Oba's correction, with r²SCAN's static permittivity and its slope in the strain. Their dipoles take the band edge's own slope, in place of the program's estimated offset.", "known_error": "Against measurements, and as a share of their mean size, HSE06 missed the volumes of 12 dopants in Si, Ge, GaAs and diamond by 20% on average, the pressure shifts of 16 levels in Si, Ge, GaAs and InP by 19%, and the traceless dipoles of 6 defects in Si and diamond by 26%, with every clear sign right. Most of those levels' shifts are largely the band's own. No other host was checked, and so no oxide or nitride.", "definitions": "Strain and stress are positive in tension. The conventional cell's a lies along x and its b in the plane of x and y, and tensors are listed as xx, yy, zz, yz, xz and xy. The elastic dipole is minus the formation energy's slope in the strain, with the atoms' chemical potentials fixed. The relaxation volume is that energy's slope in the pressure, where 1 Å³ is 6.24 meV/GPa. It's the crystal's change of volume at a fixed number of sites. An atom's listed neighbours are only its nearest, and may leave out bonds that are over about a tenth longer. A charged defect's values depend on where its electrons go, and have the Fermi level tied to the valence band's top unless they name the conduction band. Where a strain splits either edge, dipoles and slopes take its mean, while the series takes the highest valence state and the lowest conduction one. In this host two valleys of the valence band's top are nearly level, so its slope is a blend of theirs. Under biaxial strain the crystal is a film on the named plane with a free face, and under uniaxial stress a bar along the named direction with free sides, both by linear elasticity. Slopes are for the printed orientation under each equivalent plane or direction. The series takes at each sign the one that lowers the energy most, as if the defect could turn. The values hold only for the printed form and its copies under the host's symmetry. Any form on an unlike site or along an unlike bond wasn't strained, though it can lie close in energy and have slopes of the other sign.", "notes": ["By the search it can also take the charge -2, 0, +4 and +5, at which it wasn't strained."], "host_crystal": {"space_group": "P-3m1", "a_b_c_Å": {"HSE06": [3.919, 3.919, 6.139], "DD-r²SCAN": [3.923, 3.923, 6.111], "r²SCAN": [3.935, 3.935, 6.127]}, "volume_per_atom_Å3": {"HSE06": 16.33, "DD-r²SCAN": 16.29, "r²SCAN": 16.43}, "bulk_modulus_GPa": {"HSE06": 117, "DD-r²SCAN": 121, "r²SCAN": 116}, "elastic_constants_in_HSE06_GPa": {"C11": 215, "C12": 127, "C13": 83, "C14": 35, "C24": -35, "C33": 138, "C44": 63, "C56": 35, "C66": 44}, "band_gap_eV": {"HSE06": 5.28, "DD-r²SCAN": 6.05, "r²SCAN": 4.23}, "gap_under_pressure_meV_per_GPa": {"HSE06": 5.2, "DD-r²SCAN": 3.0, "r²SCAN": 1.8}, "dipole_to_add_per_unit_charge_for_the_conduction_band_in_HSE06_eV": [3.6, 3.6, -1.3, 0.0, 0.0, 0.0]}, "states": [{"charge": 2, "net_spin_μB": 0, "structure_in_HSE06": {"point_group_within_0.1_Å": "1", "in_words": "One Si has 4 O at 1.63 to 1.67 Å, and lies 0.76 Å from a site of La, which in the perfect crystal has 7 neighbours at a mean 2.53 Å. One Hf has 6 O at 2.07 to 2.18 Å, and lies 0.31 Å from a site of La, which in the perfect crystal has 7 neighbours at a mean 2.53 Å. The host's other largest moves are O by 0.96 Å, O by 0.67 Å, O by 0.66 Å and O by 0.48 Å.", "nearest_atoms_Å": ["Si -0.97 0.56 -1.33", "Hf 0.97 -0.56 1.32", "O 0.29 -0.17 -2.06", "O -1.05 2.20 -1.50", "O -2.44 -0.19 -1.48", "O -0.70 0.41 0.31", "O 2.48 -1.42 2.44", "O 2.49 0.41 0.25", "O 0.90 -2.36 0.25", "O 0.90 1.28 2.46", "O -0.65 -1.42 2.48", "O -1.20 -2.10 -3.68"]}, "Bader_charges_and_volumes_in_HSE06": "Si +3.27 e and 3.1 Å³; Hf +2.72 e and 10.3 Å³; the perfect host's La +2.13 e and 18.6 Å³; the perfect host's O -1.42 e and 14.8 Å³", "elastic_dipole_eV": {"HSE06": [-18.3, -16.7, 3.7, -1.3, 2.6, 1.7], "DD-r²SCAN": [-22.2, -20.2, 2.2, -1.4, 2.8, 1.9], "r²SCAN": [-21.9, -19.9, 3.2, -1.3, 2.7, 1.8]}, "relaxation_volume_Å3": {"HSE06": -6.1, "DD-r²SCAN": -8.4, "r²SCAN": -7.8}, "relaxation_volume_with_the_Fermi_level_at_the_conduction_band_Å3": {"HSE06": -4.4, "DD-r²SCAN": -7.4, "r²SCAN": -7.2}, "slopes_of_the_formation_energy": {"meV_per_%_of_biaxial_strain": {"(0 0 1)": {"HSE06": 395, "DD-r²SCAN": 451, "r²SCAN": 459}}, "meV_per_%_of_strain_under_uniaxial_stress": {"[1 0 0]": {"HSE06": 68, "DD-r²SCAN": 92, "r²SCAN": 93}, "[1 1 0]": {"HSE06": 62, "DD-r²SCAN": 78, "r²SCAN": 79}, "[0 1 0]": {"HSE06": 70, "DD-r²SCAN": 91, "r²SCAN": 92}}}}], "agreement_of_the_methods": "Each of the defect's volumes and slopes has 3 methods. Of the 6 that aren't close to zero, they agree on every sign, and their range is a median 25% of the largest size.", "series_in_HSE06": {"hydrostatic_pressure": {"volume_change_%": [-1.5, 0.0, 1.5], "pressure_GPa": [1.81, 0.0, -1.7], "band_gap_eV": [5.284, 5.28, 5.272], "charge_+2": {"change_in_formation_energy_meV": [-74, 0, 42], "the_same_at_the_conduction_band_meV": [-65, 0, 26], "mean_distance_from_Si_to_its_4_nearest_O_Å": [1.65, 1.652, 1.653], "mean_distance_from_Hf_to_its_6_nearest_O_Å": [2.127, 2.131, 2.134]}}, "biaxial_strain_on_(0 0 1)": {"strain_%": [-2.0, -1.0, 0.0, 1.0, 2.0], "stress_GPa": [-5.24, -2.52, 0.0, 2.3, 4.39], "volume_change_per_unit_strain": 0.79, "band_gap_eV": [5.377, 5.353, 5.28, 5.163, 5.05], "rise_of_the_valence_top_beyond_its_mean_slope_meV": [62, 15, 0, 29, 56], "charge_+2": {"change_in_formation_energy_meV": [-804, -396, 0, 404, 711], "the_same_at_the_conduction_band_meV": [-609, -250, 0, 171, 252], "mean_distance_from_Si_to_its_4_nearest_O_Å": [1.646, 1.649, 1.652, 1.654, 1.656], "mean_distance_from_Hf_to_its_6_nearest_O_Å": [2.125, 2.128, 2.131, 2.132, 2.133]}}, "uniaxial_stress_along_[1 0 0]_unless_another_is_named": {"strain_%": [-1.0, 0.0, 1.0], "stress_GPa": [-0.83, 0.0, 0.81], "volume_change_per_unit_strain": 0.13, "band_gap_eV": [5.257, 5.28, 5.249], "rise_of_the_valence_top_beyond_its_mean_slope_meV": [35, 0, 14], "charge_+2": {"direction": ["[0 1 0]", null, "[1 1 0]"], "change_in_formation_energy_meV": [-12, 0, 69], "the_same_at_the_conduction_band_meV": [-57, 0, 8], "mean_distance_from_Si_to_its_4_nearest_O_Å": [1.651, 1.652, 1.652], "mean_distance_from_Hf_to_its_6_nearest_O_Å": [2.13, 2.131, 2.131]}}}, "run_times": ["HSE06 relaxation and search for lower states of the perfect supercell, in the DFT code (120 atoms): 48 s on one H200.", "HSE06 relaxation and search for lower states, in the DFT code (120 atoms): 43 s on one H100.", "HSE06 relaxations and searches for lower states under strain of the perfect supercell, in the DFT code, 4 runs (120 atoms): 47 to 87 s each on one H200.", "HSE06 relaxations and searches for lower states under strain, in the DFT code (120 atoms): 229 s on one H100.", "DD-r²SCAN relaxation and search for lower states of the perfect supercell, in the DFT code (120 atoms): 39 s on one H200.", "DD-r²SCAN relaxation and search for lower states, in the DFT code (120 atoms): 44 s on one H100.", "r²SCAN relaxation and search for lower states of the perfect supercell, in the DFT code (120 atoms): 177 s on 8 vCPUs (AMD EPYC).", "r²SCAN relaxation and search for lower states, in the DFT code (120 atoms): 324 s on 8 vCPUs (AMD EPYC 9755)."]}